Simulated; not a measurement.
{"material": "Pca2₁ HfO₂(100) on Cmc2₁ Si₂N₂O(110)", "family": "junctions of semiconductors and insulators", "design": {"substrate": "Si2N2O", "film": "HfO2 Pca2_1", "fit": 1}, "method": "One abrupt interface between two stoichiometric slabs in vacuum, at 0 K, with the film strained to the substrate. Each crystal was relaxed beforehand in r²SCAN+rVV10 in VASP. The learned potential PET-MAD ranked its faces and endings, and with D3 chose the arrangement, and but for a ferromagnet set the film's thinning and inner displacements and each slab's far face, which DFT holds as they are. r²SCAN+rVV10 in our DFT code (PAW, 480 eV, dipole correction) relaxed up to 6 Å on each side of the interface, and the same atoms of each slab alone, for up to three pairs of endings. The values are those of the pair with the highest work of separation less what its two cuts cost in the potential. Band edges are those of the unstrained bulk crystals in HSE06, plus any spin–orbit shift from r²SCAN in VASP, lined up by the atoms' potentials in each slab's middle, and followed to the interface along any field there.", "check_against_measurements": {"summary": "The valence offsets were compared with published measurements on 103 pairs, whatever face was measured, and the conduction offsets on 40, many of them derived from measured gaps. They were 0.91 and 0.93 eV off (root mean square). Half of the valence offsets were within 0.38 eV, but 19 missed by over 1 eV, and the worst by 3.9 eV. Sorted afterwards, those with a face that is said to be made neutral by a partly filled plane, or with a warning of a field, did no better than predicting no change, and those with a gap of over 6 eV were about 1.2 eV off. The work and the dipole are unchecked. About a fifth of the library was added after this comparison: most of its magnets, ordered alloys and semimetals, every crystal of over 24 atoms, and those with Pr, Nd or a noble gas.", "properties": {"valence offset": {"bar": "missed, with a mean error in a change of 0.92 eV, against a bar of 0.35 and 1.76 for predicting no change", "least_change_taken_as_resolved": "0.95 eV"}, "conduction offset": {"bar": "missed, with a mean error in a change of 0.70 eV, against a bar of 0.35 and 1.42 for predicting no change", "least_change_taken_as_resolved": "0.95 eV"}}}, "known_limit": "An outer plane is only partly filled on HfO₂(100) (which keeps O of a plane of O₂). Such a face's bare levels may be far from a real surface's, and so may the line-up where the crystals hardly bond. The comparison with measurements didn't count these among its partly filled polar planes.", "warnings": ["Nothing tests whether the two crystals would react, or whether this interface could be grown. Other faces, endings or oxygen contents can give very different values."], "substrate": {"formula": "Si2N2O", "space_group": "Cmc2_1", "lattice_lengths_A": [8.874, 5.489, 4.849], "face": "(110)", "cells_in_the_ending": 1, "outer_planes_before_relaxing": "SiN, O at 0.6 Å, N at 1.2 Å, Si₂ at 1.6 Å", "hse06_gap_eV": 6.65, "spin_orbit_coupling_included": false, "bare_ionisation_energy_eV": 7.83, "bare_electron_affinity_eV": 1.18}, "film": {"formula": "HfO2", "space_group": "Pca2_1", "lattice_lengths_A": [5.223, 5.015, 5.037], "face": "(100)", "cells_in_the_ending": 1, "outer_planes_before_relaxing": "O, O at 0.5 Å, Hf at 1.1 Å, Hf at 1.4 Å", "hse06_gap_eV": 6.04, "spin_orbit_coupling_included": true, "bare_ionisation_energy_eV": 8.82, "bare_electron_affinity_eV": 2.78}, "fit": "1 cell of HfO₂(100) on 1 of Si₂N₂O(110), with [010] along [001], in 25.3 Å² and 82 atoms; the film is strained by +3.6% and −3.3% in the plane and +0.5% along its normal", "values": {"valence_offset_eV": -1.52, "conduction_offset_eV": -2.13, "work_of_separation_J_per_m2": 2.84, "shortest_distance_across_A": 1.66, "interface_dipole_eV": -0.52, "alignment": "staggered (type II), with the lower conduction edge in HfO₂ and the higher valence edge in Si₂N₂O"}, "standard_errors": {}, "definitions": {"valence_offset_eV": "The film's valence edge less the substrate's.", "conduction_offset_eV": "The film's conduction edge less the substrate's.", "work_of_separation_J_per_m2": "The energy to part the interface into two relaxed slabs, with the film still strained.", "shortest_distance_across_A": "The shortest distance between an atom of the substrate and one of the film.", "interface_dipole_eV": "How far joining raises the film's levels against the substrate's, from where a common vacuum level puts them."}, "search": ["the learned potential PET-MAD, with D3's dispersion, relaxed 32 placings, and has a work of separation of 2.87 J/m² for this one", "Si₂N₂O ends, before relaxing and in one cell of its face, in SiN, O at 0.6 Å, N at 1.2 Å, Si₂ at 1.6 Å", "HfO₂ ends, before relaxing and in one cell of its face, in O, O at 0.5 Å, Hf at 1.1 Å, Hf at 1.4 Å"], "other_endings": [], "bonding": "shortest distance across 1.66 Å (O–Si, the film's atom first); contacts within 1.17 times their covalent radii and 0.7 Å of both atoms' shortest: O–Si 4.0 per nm² at 1.66 Å, Hf–N 4.0 per nm² at 2.16 Å", "structure": {"cell_A": [[4.849, 0.0, 0.0], [0.0, 5.217, 0.0], [0.0, 0.0, 50.4]], "symbols": "N Si O N Si Si N O Si N N Si O N Si Si N O Si N N Si O N Si Si N O Si N N Si O N Si Si N O Si N O O Hf Hf O O O O Hf Hf O O O O Hf Hf O O O O Hf Hf O O O O Hf Hf O O O O Hf Hf O O O O Hf Hf O O", "substrate_atoms": 40, "positions_from_the_learned_potential_A": [[0.73, 2.26, 6.91], [2.23, 2.62, 7.32], [2.81, 4.1, 7.43], [3.18, 1.46, 8.07], [0.03, 1.68, 8.31], [2.43, 0.01, 8.59], [0.75, 0.19, 8.87], [0.22, 2.77, 9.54], [4.85, 4.31, 9.99], [3.17, 4.71, 10.05], [0.75, 4.51, 11.53], [2.42, 4.88, 11.59], [2.68, 1.17, 12.13], [3.17, 3.77, 12.69], [4.85, 4.01, 13.0], [2.42, 2.33, 13.24], [0.75, 2.56, 13.56], [0.25, 5.16, 14.12], [4.85, 1.45, 14.65], [3.17, 1.84, 14.72], [0.75, 1.61, 16.19], [2.42, 1.99, 16.26], [2.68, 3.5, 16.79], [3.17, 0.89, 17.35], [4.85, 1.12, 17.67], [2.42, 4.66, 17.91], [0.75, 4.89, 18.22], [0.25, 2.27, 18.78], [4.85, 3.78, 19.32], [3.18, 4.18, 19.38], [0.76, 3.91, 20.85], [2.43, 4.31, 20.94], [2.65, 0.6, 21.5], [3.19, 3.19, 22.0], [0.0, 3.44, 22.33], [2.46, 1.76, 22.64], [0.79, 2.05, 22.96], [0.26, 4.64, 23.38], [4.82, 0.91, 23.95], [3.2, 1.35, 24.1], [1.14, 3.44, 43.49], [3.6, 1.02, 43.32], [4.84, 4.8, 42.6], [2.34, 2.25, 42.36], [3.39, 3.86, 41.69], [1.1, 0.82, 41.48], [1.07, 3.45, 40.88], [3.37, 1.33, 40.56], [2.29, 4.84, 39.99], [4.85, 2.28, 39.59], [3.88, 4.06, 39.05], [1.33, 0.91, 38.65], [1.33, 3.53, 38.3], [3.91, 1.5, 37.83], [0.02, 4.85, 37.32], [2.26, 2.24, 36.95], [3.23, 4.11, 36.43], [0.93, 0.92, 35.91], [0.94, 3.53, 35.73], [3.22, 1.5, 35.21], [2.26, 4.85, 34.69], [0.02, 2.24, 34.32], [3.91, 4.11, 33.81], [1.35, 0.92, 33.29], [1.35, 3.53, 33.1], [3.91, 1.5, 32.58], [0.02, 4.85, 32.07], [2.26, 2.24, 31.7], [3.23, 4.11, 31.18], [0.97, 0.9, 30.72], [0.98, 3.47, 30.27], [3.27, 1.45, 29.96], [2.32, 4.91, 29.47], [0.02, 2.14, 28.93], [3.67, 3.84, 28.45], [1.01, 0.52, 28.17], [0.98, 3.07, 27.21], [3.54, 1.2, 27.3], [4.63, 4.67, 26.79], [2.38, 2.07, 25.99], [3.28, 3.78, 25.68], [0.7, 0.82, 25.43]], "relaxed_positions_A": [[0.73, 2.26, 6.91], [2.23, 2.62, 7.32], [2.81, 4.1, 7.43], [3.18, 1.46, 8.07], [0.03, 1.68, 8.31], [2.43, 0.01, 8.59], [0.75, 0.19, 8.87], [0.22, 2.77, 9.54], [4.85, 4.31, 9.99], [3.17, 4.71, 10.05], [0.75, 4.51, 11.53], [2.42, 4.88, 11.59], [2.68, 1.17, 12.13], [3.17, 3.77, 12.69], [4.85, 4.01, 13.0], [2.42, 2.33, 13.24], [0.75, 2.56, 13.56], [0.25, 5.16, 14.12], [4.85, 1.45, 14.65], [3.17, 1.84, 14.72], [0.75, 1.61, 16.19], [2.42, 1.99, 16.26], [2.68, 3.5, 16.79], [3.17, 0.89, 17.35], [4.85, 1.12, 17.67], [2.42, 4.66, 17.91], [0.75, 4.89, 18.22], [0.25, 2.27, 18.78], [4.85, 3.78, 19.32], [3.18, 4.18, 19.39], [0.75, 3.92, 20.86], [2.43, 4.31, 20.94], [2.66, 0.6, 21.51], [3.18, 3.2, 22.01], [-0.0, 3.44, 22.33], [2.45, 1.76, 22.64], [0.78, 2.04, 22.96], [0.26, 4.62, 23.41], [4.81, 0.9, 23.94], [3.19, 1.34, 24.12], [1.14, 3.43, 43.48], [3.61, 1.0, 43.3], [4.85, 4.78, 42.59], [2.35, 2.24, 42.34], [3.4, 3.85, 41.68], [1.1, 0.81, 41.47], [1.08, 3.43, 40.87], [3.38, 1.32, 40.54], [2.3, 4.83, 39.97], [4.86, 2.26, 39.58], [3.89, 4.05, 39.04], [1.33, 0.89, 38.64], [1.34, 3.52, 38.29], [3.91, 1.49, 37.82], [0.03, 4.84, 37.31], [2.26, 2.23, 36.93], [3.23, 4.09, 36.42], [0.94, 0.9, 35.9], [0.94, 3.51, 35.72], [3.23, 1.49, 35.19], [2.26, 4.84, 34.68], [0.03, 2.23, 34.31], [3.91, 4.1, 33.79], [1.35, 0.91, 33.27], [1.35, 3.51, 33.09], [3.91, 1.49, 32.57], [0.03, 4.84, 32.05], [2.26, 2.23, 31.68], [3.23, 4.09, 31.17], [0.97, 0.9, 30.71], [0.97, 3.46, 30.27], [3.27, 1.44, 29.96], [2.31, 4.9, 29.45], [0.01, 2.14, 28.92], [3.69, 3.84, 28.46], [1.02, 0.52, 28.15], [0.99, 3.07, 27.23], [3.54, 1.18, 27.32], [4.63, 4.66, 26.78], [2.38, 2.04, 25.99], [3.25, 3.78, 25.72], [0.68, 0.83, 25.44]], "largest_force_eV_per_A": 0.015}, "run_times": ["structure search with the learned potential PET-MAD and D3 (82 atoms): 178 s on 16 vCPUs (AMD EPYC).", "r²SCAN+rVV10 potentials and edges of a bulk crystal in our DFT code, 2 runs (10 to 12 atoms): 10 to 12 s each on 16 vCPUs (AMD EPYC, Intel Xeon).", "HSE06 band edges of a bulk crystal in our DFT code, 2 runs (10 to 12 atoms): 7 to 11 s each on 16 vCPUs (AMD EPYC).", "r²SCAN+rVV10 relaxation of a slab in our DFT code, 3 runs (40 to 82 atoms): 33 to 197 s each on 16 vCPUs (AMD EPYC).", "r²SCAN+rVV10 single point of a slab in our DFT code, 3 runs (40 to 82 atoms): 14 to 89 s each on 16 vCPUs (AMD EPYC, Intel Xeon)."]}